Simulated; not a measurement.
{"formula": "Ba2SnTe2S2", "space_group": "P2_1/m", "property": "Bader charges", "method": {"name": "r²SCAN+rVV10, with Bader's analysis of the density", "program": "our DFT code", "known_error": "In our tests on over 100 crystals, our DFT code's and VASP's mean charges of an element differed by 0.01 e in the median, and by about 0.3 e at most, in perchlorates, where our DFT code's match a calculation with all the electrons."}, "notes": ["A Bader charge is not an oxidation state: in a salt it's usually smaller, and in an alloy it also counts how the atoms share the space.", "Our own script averages the atoms' charges, and gives any maximum of the density on a bond between two like atoms of a non-metal or metalloid to those atoms.", "The values leave out spin–orbit coupling.", "The remaining notes are on the crystal's structure and ground state.", "Without spin–orbit coupling, a narrow gap in r²SCAN+rVV10 of a compound of Sb, Te, Hg or Tl can be too wide as well as too narrow."], "structure": {"cell": {"a": 7.555, "b": 7.127, "c": 9.043, "beta": 107.29}, "sites": [["Ba", "2e", 0.1939, 0.25, 0.0459], ["Ba", "2e", 0.2152, 0.25, 0.5581], ["Sn", "2e", 0.7649, 0.25, 0.6876], ["Te", "2e", 0.5903, 0.25, 0.3791], ["Te", "2e", 0.6083, 0.25, 0.921], ["S", "4f", 0.0124, 0.0034, 0.2582]], "relaxed_in": "r²SCAN+rVV10", "starting_structure": "a guess, made by putting other elements into another crystal's structure, and relaxing or resizing it with learned potentials"}, "values": {"mean_charges_e": {"Ba": 1.48, "Sn": 1.1, "Te": -0.87, "S": -1.16}, "mean_basin_volumes_Å3": {"Ba": 27.8, "Sn": 20.4, "Te": 47.3, "S": 30.9}}, "ground_state": {"method": "r²SCAN+rVV10", "program": "our DFT code", "energy_above_hull_meV_per_atom": 0, "magnetic_order": "none"}, "run_times": {"this_property": ["Our DFT code, r²SCAN+rVV10 single point with Bader charges (14 atoms, 90 k-points): 20 s on 16 vCPUs (AMD EPYC)."]}}